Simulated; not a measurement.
{"subject": "Diffusion of the Al vacancy along the Σ5 (310)[001] symmetric tilt boundary of CuAl2 (θ phase)", "series": ["Vacancies, alone or with a guest, diffusing along the Σ5 (310)[001] symmetric tilt boundary of CuAl2 (θ phase), in which the moving element changes", "Diffusion of the Al vacancy along grain boundaries of CuAl2 (θ phase), in which the boundary changes"], "method": "Plane-wave PAW r²SCAN, at a cutoff of 450 eV, with no spin–orbit coupling, zero-point energy, tunnelling or entropy. The periodic cell has 168 sites and one defect, 9.6 Å from its images. Its size is fixed, as are the atoms at its second boundary, 13.4 Å away. The perfect crystal's cell has 96 sites, and meshes that are about as dense. A learned potential proposed the defect's forms and the hops between them, some of several atoms at once, within about 4.5 Å of the boundary. An optimiser of ours then relaxed on r²SCAN's forces the forms that might be lowest, and the forms and saddles of the lowest routes, aiming at 0.03 eV/Å, on 4 k-points and with a Gaussian smearing of 0.25 eV. Those runs had no spin. Hops in which atoms pass from site to site in a ring round the cell, or that take an antisite about half its width from the rest of the defect, were left out. Each relaxed hop was traced from end to end, in steps that move no atom by more than about 1 Å, so a short one may have no points but its ends and its top. No frequencies were calculated. Each energy is a single point on 23 k-points, with a search for lower electronic states, extrapolated from a smearing of 0.15 eV. There the program solves a few k-points and interpolates to the rest, and the search's trials take a coarser mesh. The other methods are such single points on r²SCAN's deciding structures, on 23 k-points, scaled to their own volume of CuAl2: PBEsol (360 eV, lengths × 1.0011) and RPBE (360 eV, lengths × 1.0199). Lengths, charges and moments are r²SCAN's. A route is a chain of hops that carries the defect on without end, at least partly along the named direction, and its migration barrier is its highest point over that defect's lowest form. Either element could hop into the vacancy, making antisites near it (up to three in the search's starts), so the defect is any such group that lacks one Al atom, and it travels whole. Routes that need a second vacancy are left out. The clean boundary has the crystal's composition, and a strongly bound defect may mean that a real one doesn't. Each migration barrier counts from the lowest state in its own cell, so where the boundary binds the mover it can have a higher one than the crystal and still carry more.", "known_errors": "In random cases without a gap, a second search, twice as hard and on another potential, changed the easiest direction's value by 0.03 eV on average (2% of the mean value), and by over 0.1 eV in 4 of 32, and the other direction's by 0.02 eV on average (1% of the mean value), and by over 0.1 eV in 3 of 32. In tests, mostly of metals' grain boundaries, a new search in a cell of about twice the area changed the easiest direction's value by 0.15 eV on average (8% of the mean value), and by over 0.1 eV in 7 of 12, and the other direction's by 0.13 eV on average (6% of the mean value), and by over 0.1 eV in 3 of 11. One ordered boundary or interface at 0 K isn't a real one, which is more disordered and has many routes. ", "lab_check": "Too few measurements could be compared to pass or fail our migration barriers in conducting compounds. The mean error of r²SCAN was 1.56 eV for 3 loosely measured activation energies of guests in films of TiN (205% of their size, with all of ours too high). Such measurements disagree widely, and a film may have open gaps between its grains.", "clean_boundary": {"method": "r²SCAN", "crystal": "θ phase", "sigma": 5, "disorientation_deg": 36.87, "energy_J_m2": 0.273, "excess_volume_A": 0.07, "work_of_separation_J_m2": 2.49, "roomiest_hole_radius_A": 1.96, "roomiest_hole_radius_in_the_bulk_A": 1.85, "repeat_in_coincidence_cells": 1, "found_by": "A search of 829 trials on interatomic potentials, ranked by the learned PET-MAD, varied the grains' slide, the boundary's number of atoms and its repeat, at the crystal's composition. r²SCAN relaxed the lowest candidates, and this is the lowest of those that ended soundly, or the simplest that ties with it."}, "in_the_perfect_crystal": [{"defect": "the Al vacancy", "searched": {"PET-MAD": {"starts": 163, "forms": 129, "paths": 31}, "r²SCAN": {"forms": 8, "paths": 2}}, "forms": [{"form": "A", "emptiest_Al_site_before_it_was_emptied": {"neighbours_A": {"Cu": [2.56, 2.56, 2.56, 2.56], "Al": [2.7, 2.85, 2.85, 3.07, 3.07, 3.07, 3.07, 3.19, 3.19, 3.19, 3.19]}, "next_atom_beyond_those_A": 4.24, "Voronoi_volume_A3": 15.6}, "nearest_atom_to_that_site_now_A": 2.59, "over_the_lowest_form_eV": {"r²SCAN": 0.0}}, {"form": "B", "antisites": ["Cu on Al, 2.6 Å from the empty site"], "element_of_the_empty_site": "Cu", "emptiest_Cu_site_before_it_was_emptied": {"neighbours_A": {"Cu": [2.4, 2.4], "Al": [2.56, 2.56, 2.56, 2.56, 2.56, 2.56, 2.56, 2.56]}, "next_atom_beyond_those_A": 4.24, "Voronoi_volume_A3": 12.1}, "nearest_atom_to_that_site_now_A": 2.32, "over_the_lowest_form_eV": {"r²SCAN": 0.28}}, {"form": "C", "antisites": ["Cu on Al, 4.2 Å from the empty site"], "element_of_the_empty_site": "Cu", "emptiest_Cu_site_before_it_was_emptied": {"neighbours_A": {"Cu": [2.4, 2.4], "Al": [2.56, 2.56, 2.56, 2.56, 2.56, 2.56, 2.56, 2.56]}, "next_atom_beyond_those_A": 4.24, "Voronoi_volume_A3": 12.1}, "nearest_atom_to_that_site_now_A": 2.32, "over_the_lowest_form_eV": {"r²SCAN": 0.32}}, {"form": "D", "antisites": ["Cu on Al, 4.2 Å from the empty site"], "element_of_the_empty_site": "Cu", "emptiest_Cu_site_before_it_was_emptied": {"neighbours_A": {"Cu": [2.4, 2.4], "Al": [2.56, 2.56, 2.56, 2.56, 2.56, 2.56, 2.56, 2.56]}, "next_atom_beyond_those_A": 4.24, "Voronoi_volume_A3": 12.1}, "nearest_atom_to_that_site_now_A": 2.34, "over_the_lowest_form_eV": {"r²SCAN": 0.35}}, {"form": "E", "antisites": ["Al on Cu, 2.6 Å from the empty site", "Cu on Al, 3.2 Å from the empty site"], "element_of_the_empty_site": "Al", "emptiest_Al_site_before_it_was_emptied": {"neighbours_A": {"Cu": [2.56, 2.56, 2.56, 2.56], "Al": [2.7, 2.85, 2.85, 3.07, 3.07, 3.07, 3.07, 3.19, 3.19, 3.19, 3.19]}, "next_atom_beyond_those_A": 4.24, "Voronoi_volume_A3": 15.6}, "nearest_atom_to_that_site_now_A": 2.21, "over_the_lowest_form_eV": {"r²SCAN": 0.8}}, {"form": "F", "antisites": ["Al on Cu, 2.6 Å from the empty site", "Cu on Al, 3.2 Å from the empty site"], "element_of_the_empty_site": "Al", "emptiest_Al_site_before_it_was_emptied": {"neighbours_A": {"Cu": [2.56, 2.56, 2.56, 2.56], "Al": [2.7, 2.85, 2.85, 3.07, 3.07, 3.07, 3.07, 3.19, 3.19, 3.19, 3.19]}, "next_atom_beyond_those_A": 4.24, "Voronoi_volume_A3": 15.6}, "nearest_atom_to_that_site_now_A": 2.32, "over_the_lowest_form_eV": {"r²SCAN": 0.86}}, {"form": "G", "antisites": ["Al on Cu, 2.4 Å from the empty site", "Cu on Al, 2.6 Å from the empty site", "Cu on Al, 2.6 Å from the empty site"], "element_of_the_empty_site": "Cu", "emptiest_Cu_site_before_it_was_emptied": {"neighbours_A": {"Cu": [2.4, 2.4], "Al": [2.56, 2.56, 2.56, 2.56, 2.56, 2.56, 2.56, 2.56]}, "next_atom_beyond_those_A": 4.24, "Voronoi_volume_A3": 12.1}, "nearest_atom_to_that_site_now_A": 1.82, "over_the_lowest_form_eV": {"r²SCAN": 0.96}}], "main_hops": [{"hop": 1, "between_forms": ["A", "A"], "atoms_that_move_A": [["Al", 2.63]], "Al_at_the_top": {"neighbours_A": {"Al": [2.8, 2.8, 2.8, 2.8, 2.93, 2.93], "Cu": [3.2, 3.2, 3.2, 3.21, 3.21, 3.21, 3.21, 3.21]}, "next_atom_beyond_those_A": 3.71, "Voronoi_volume_A3": 19.8, "Bader_charge_e": 0.47}, "top_over_its_two_ends_eV": {"r²SCAN": [0.51, 0.51]}, "top_over_the_lowest_form_eV": {"r²SCAN": 0.51}}, {"hop": 2, "between_forms": ["A", "A"], "atoms_that_move_A": [["Al", 2.64]], "Al_at_the_top": {"neighbours_A": {"Cu": [2.33, 2.33]}, "next_atom_beyond_those_A": 2.78, "Voronoi_volume_A3": 19.0, "Bader_charge_e": 1.24}, "top_over_its_two_ends_eV": {"r²SCAN": [0.56, 0.56]}, "top_over_the_lowest_form_eV": {"r²SCAN": 0.56}}], "lowest_route_in_any_direction": {"hops_in_a_repeat": 2, "repeat_A": 4.87, "highest_hop": 2, "migration_barrier_eV": {"r²SCAN": 0.56, "PBEsol": 0.52, "RPBE": 0.51}}}], "at_the_boundary": [{"defect": "the Al vacancy", "searched": {"PET-MAD": {"starts": 795, "forms": 269, "paths": 378}, "r²SCAN": {"forms": 14, "paths": 6, "further_tops_looked_at": 8}}, "forms": [{"form": "A", "emptiest_Al_site_before_it_was_emptied": {"height_A": 0.0, "neighbours_A": {"Al": [2.66, 2.66, 2.85, 2.85, 2.99, 3.07, 3.07], "Cu": [2.83, 2.83, 2.83, 2.83]}, "next_atom_beyond_those_A": 3.35, "Voronoi_volume_A3": 17.2}, "nearest_atom_to_that_site_now_A": 2.25, "over_the_lowest_form_eV": {"r²SCAN": 0.0}}, {"form": "B", "emptiest_Al_site_before_it_was_emptied": {"height_A": 0.0, "neighbours_A": {"Cu": [2.38, 2.38, 2.38, 2.38]}, "next_atom_beyond_those_A": 2.66, "Voronoi_volume_A3": 13.7}, "nearest_atom_to_that_site_now_A": 2.27, "over_the_lowest_form_eV": {"r²SCAN": 0.01}}, {"form": "C", "antisites": ["Cu on Al, 4.1 Å from the empty site"], "element_of_the_empty_site": "Cu", "emptiest_Cu_site_before_it_was_emptied": {"height_A": 1.99, "neighbours_A": {"Cu": [2.35, 2.45], "Al": [2.38, 2.52, 2.53, 2.54, 2.54, 2.56, 2.67, 2.83]}, "next_atom_beyond_those_A": 3.97, "Voronoi_volume_A3": 12.3}, "nearest_atom_to_that_site_now_A": 2.05, "over_the_lowest_form_eV": {"r²SCAN": 0.34}}, {"form": "D", "emptiest_Al_site_before_it_was_emptied": {"height_A": 0.0, "neighbours_A": {"Cu": [2.54, 2.54], "Al": [2.64, 2.64, 2.88, 2.88, 2.88, 2.88, 2.95, 2.95, 3.07, 3.07, 3.07]}, "next_atom_beyond_those_A": 3.99, "Voronoi_volume_A3": 15.5}, "nearest_atom_to_that_site_now_A": 2.43, "over_the_lowest_form_eV": {"r²SCAN": 0.34}}, {"form": "E", "antisites": ["Al on Cu, 2.4 Å from the empty site"], "atoms_between_sites": ["Cu"], "element_of_the_empty_site": "Al", "emptiest_Al_site_before_it_was_emptied": {"height_A": 0.0, "neighbours_A": {"Cu": [2.38, 2.38, 2.38, 2.38]}, "next_atom_beyond_those_A": 2.66, "Voronoi_volume_A3": 13.7}, "nearest_atom_to_that_site_now_A": 1.93, "over_the_lowest_form_eV": {"r²SCAN": 0.4}}, {"form": "F", "emptiest_Al_site_before_it_was_emptied": {"height_A": 0.0, "neighbours_A": {"Cu": [2.38, 2.38, 2.38, 2.38]}, "next_atom_beyond_those_A": 2.66, "Voronoi_volume_A3": 13.7}, "nearest_atom_to_that_site_now_A": 1.77, "host_atoms_well_off_their_sites": 1, "over_the_lowest_form_eV": {"r²SCAN": 0.41}}, {"form": "G", "atoms_between_sites": ["Cu"], "element_of_the_empty_site": "Cu", "emptiest_Cu_site_before_it_was_emptied": {"height_A": 1.99, "neighbours_A": {"Cu": [2.35, 2.45], "Al": [2.38, 2.52, 2.53, 2.54, 2.54, 2.56, 2.67, 2.83]}, "next_atom_beyond_those_A": 3.97, "Voronoi_volume_A3": 12.3}, "nearest_atom_to_that_site_now_A": 2.16, "over_the_lowest_form_eV": {"r²SCAN": 0.44}}, {"form": "H", "atoms_between_sites": ["Cu"], "element_of_the_empty_site": "Cu", "emptiest_Cu_site_before_it_was_emptied": {"height_A": 0.0, "neighbours_A": {"Cu": [2.39, 2.41], "Al": [2.53, 2.53, 2.54, 2.57, 2.57, 2.6, 2.6, 2.63]}, "next_atom_beyond_those_A": 4.19, "Voronoi_volume_A3": 12.3}, "nearest_atom_to_that_site_now_A": 2.28, "over_the_lowest_form_eV": {"r²SCAN": 0.46}}, {"form": "I", "emptiest_Al_site_before_it_was_emptied": {"height_A": 2.25, "neighbours_A": {"Cu": [2.56, 2.56, 2.57, 2.57], "Al": [2.71, 2.88, 2.88, 2.95, 3.08, 3.08, 3.08, 3.08]}, "next_atom_beyond_those_A": 3.22, "Voronoi_volume_A3": 15.7}, "nearest_atom_to_that_site_now_A": 2.59, "over_the_lowest_form_eV": {"r²SCAN": 0.68}}, {"form": "J", "emptiest_Al_site_before_it_was_emptied": {"height_A": 1.51, "neighbours_A": {"Cu": [2.58, 2.58, 2.6, 2.6], "Al": [2.85, 2.88, 2.88, 2.88, 2.88, 3.03, 3.13, 3.13, 3.24, 3.25, 3.27]}, "next_atom_beyond_those_A": 4.25, "Voronoi_volume_A3": 15.9}, "nearest_atom_to_that_site_now_A": 2.62, "over_the_lowest_form_eV": {"r²SCAN": 0.76}}], "main_hops": [{"hop": 1, "between_forms": ["B", "A"], "atoms_that_move_A": [["Al", 1.9]], "Al_at_the_top": {"height_A": 0.0, "neighbours_A": {"Cu": [2.39, 2.39]}, "next_atom_beyond_those_A": 2.65, "Voronoi_volume_A3": 18.5, "Bader_charge_e": 1.07}, "top_over_its_two_ends_eV": {"r²SCAN": [0.28, 0.29]}, "top_over_the_lowest_form_eV": {"r²SCAN": 0.29}}, {"hop": 2, "between_forms": ["B", "A"], "atoms_that_move_A": [["Al", 1.87]], "Al_at_the_top": {"height_A": 0.0, "neighbours_A": {"Cu": [2.39, 2.39]}, "next_atom_beyond_those_A": 2.65, "Voronoi_volume_A3": 18.5, "Bader_charge_e": 1.08}, "top_over_its_two_ends_eV": {"r²SCAN": [0.28, 0.29]}, "top_over_the_lowest_form_eV": {"r²SCAN": 0.29}}, {"hop": 3, "between_forms": ["B", "F"], "atoms_that_move_A": [["Al", 1.55]], "Al_at_the_top": {"height_A": 0.67, "neighbours_A": {"Cu": [2.4, 2.4, 2.48, 2.5], "Al": [2.65, 2.66, 2.66]}, "next_atom_beyond_those_A": 3.16, "Voronoi_volume_A3": 16.5, "Bader_charge_e": 1.11}, "top_over_its_two_ends_eV": {"r²SCAN": [0.45, 0.04]}, "top_over_the_lowest_form_eV": {"r²SCAN": 0.46}}, {"hop": 4, "between_forms": ["A", "J"], "atoms_that_move_A": [["Al", 3.11]], "Al_at_the_top": {"height_A": 0.49, "neighbours_A": {"Cu": [2.7, 2.71, 3.36, 3.37], "Al": [2.72, 2.72, 2.92, 2.93, 2.93, 3.01, 3.02, 3.15, 3.22]}, "next_atom_beyond_those_A": 3.69, "Voronoi_volume_A3": 19.6, "Bader_charge_e": 0.5}, "top_over_its_two_ends_eV": {"r²SCAN": [0.84, 0.08]}, "top_over_the_lowest_form_eV": {"r²SCAN": 0.84}}, {"hop": 5, "between_forms": ["I", "J"], "atoms_that_move_A": [["Al", 2.61]], "Al_at_the_top": {"height_A": 1.98, "neighbours_A": {"Cu": [2.33, 2.36]}, "next_atom_beyond_those_A": 2.69, "Voronoi_volume_A3": 19.3, "Bader_charge_e": 1.08}, "top_over_its_two_ends_eV": {"r²SCAN": [0.6, 0.52]}, "top_over_the_lowest_form_eV": {"r²SCAN": 1.28}}, {"hop": 6, "between_forms": ["I", "F"], "atoms_that_move_A": [["Al", 3.04], ["Al", 1.74]], "Al_at_the_top": {"height_A": 1.87, "neighbours_A": {"Cu": [2.32, 2.73, 3.1, 3.14], "Al": [2.58, 2.68, 2.79, 2.82, 2.87]}, "next_atom_beyond_those_A": 3.46, "Voronoi_volume_A3": 18.7}, "top_over_its_two_ends_eV": {"r²SCAN": [0.72, 0.98]}, "top_over_the_lowest_form_eV": {"r²SCAN": 1.4}}], "lowest_route_along_[001]": {"hops_in_a_repeat": 2, "repeat_A": {"[001]": 4.8, "[1-30]": 0.0}, "highest_hop": 2, "migration_barrier_eV": {"r²SCAN": 0.29, "PBEsol": 0.33, "RPBE": 0.31}}, "lowest_route_along_[1-30]": {"hops_in_a_repeat": 5, "repeat_A": {"[001]": 2.4, "[1-30]": 9.49}, "highest_hop": 6, "migration_barrier_eV": {"r²SCAN": 1.4, "PBEsol": 1.47, "RPBE": 1.19}}}], "result": {"in the perfect crystal": {"migration_barrier_eV": {"r²SCAN": 0.56, "PBEsol": 0.52, "RPBE": 0.51}}, "along [001]": {"migration_barrier_eV": {"r²SCAN": 0.29, "PBEsol": 0.33, "RPBE": 0.31}}, "along [1-30]": {"migration_barrier_eV": {"r²SCAN": 1.4, "PBEsol": 1.47, "RPBE": 1.19}}, "segregation_energy_eV_negative_if_bound": {"r²SCAN": -0.83, "PBEsol": -0.87, "RPBE": -0.77}, "easiest_top_over_the_lowest_state_in_the_perfect_crystal_eV": {"r²SCAN": -0.53, "PBEsol": -0.54, "RPBE": -0.47}, "easiest_direction_less_the_perfect_crystal_eV": {"r²SCAN": -0.26, "PBEsol": -0.19, "RPBE": -0.21}, "agreement": "The methods agree on the sign. In r²SCAN, PBEsol and RPBE the migration barrier is lower along the boundary. They span 0.07 eV, or 27% of the largest.", "with_the_segregation_energy_counted": {"about": "That difference plus the segregation energy is the change in the activation energy of the flux that this defect carries, while it's dilute and in equilibrium with the perfect crystal. A strongly bound one soon fills its sites, and then gains less. Another defect may carry more.", "easiest_direction_less_the_perfect_crystal_eV": {"r²SCAN": -1.09, "PBEsol": -1.06, "RPBE": -0.98}, "agreement": "The methods agree on the sign. In r²SCAN, PBEsol and RPBE that flux has a lower activation energy along the boundary. They span 0.11 eV, or 10% of the largest."}, "log10_rates": {"about": "The common logarithm of (kT/h) exp(−E/kT), per second, with that migration barrier as E. The prefactor is assumed, and entropies and correlation are left out, so it may be off by a few powers of ten. It's for a defect that is already there.", "at_100_C": {"easiest direction": {"r²SCAN": 9.0, "PBEsol": 8.4, "RPBE": 8.7, "spread": 0.6}, "perfect crystal": {"r²SCAN": 5.3, "PBEsol": 5.9, "RPBE": 6.0, "spread": 0.7}}, "at_400_C": {"easiest direction": {"r²SCAN": 11.0, "PBEsol": 10.7, "RPBE": 10.8, "spread": 0.3}, "perfect crystal": {"r²SCAN": 9.0, "PBEsol": 9.3, "RPBE": 9.3, "spread": 0.3}}}}, "structures": {"of": "the Al vacancy, at the boundary, relaxed in r²SCAN", "cell_A": [[9.5995, 0.0, 0.0], [-2.3999, 9.4891, 0.0], [0.0, 0.0, 26.7024]], "boundary_at_z_A": 13.35, "symbols": "Cu Cu Cu Cu Cu Cu Cu Cu Cu Cu Cu Cu Al Al Al Al Al Al Al Al Al Al Al Al Al Al Al Al Cu Cu Cu Cu Cu Cu Cu Cu Cu Cu Cu Cu Cu Cu Cu Cu Cu Cu Cu Cu Cu Cu Cu Cu Cu Cu Cu Cu Cu Cu Cu Cu Cu Cu Cu Cu Cu Cu Cu Cu Cu Cu Cu Cu Al Al Al Al Al Al Al Al Al Al Al Al Al Al Al Al Al Al Al Al Al Al Al Al Al Al Al Al Al Al Al Al Al Al Al Al Al Al Al Al Al Al Al Al Al Al Al Al Al Al Al Al Al Al Al Al Al Al Al Al Al Al Al Al Al Al Al Al Al Al Al Al Al Al Al Al Al Al Al Al Al Al Al Al Al Al Al Al Al Al Al Al Al Al Al", "lowest_form_A": [[1.2, 1.06, 0.0], [3.6, 1.06, 0.0], [5.97, 4.74, 1.99], [3.63, 4.74, 1.99], [3.63, 4.74, 24.72], [5.97, 4.74, 24.72], [6.0, 1.06, 0.0], [8.4, 1.06, 0.0], [10.77, 4.74, 1.99], [8.43, 4.74, 1.99], [8.43, 4.74, 24.72], [10.77, 4.74, 24.72], [4.8, 6.38, 0.0], [4.8, 3.39, 0.0], [2.4, 5.23, 0.0], [2.4, 8.3, 0.0], [4.8, 8.8, 1.51], [2.4, 2.55, 1.64], [2.4, 2.55, 25.06], [4.8, 8.8, 25.19], [9.6, 6.38, 0.0], [9.6, 3.39, 0.0], [7.2, 5.23, 0.0], [7.2, 8.3, 0.0], [9.6, 8.8, 1.51], [7.2, 2.55, 1.64], [7.2, 2.55, 25.06], [9.6, 8.8, 25.19], [6.0, 8.56, 3.8], [3.6, 8.56, 3.79], [1.2, 2.83, 5.74], [3.6, 2.83, 5.74], [3.59, 6.66, 7.61], [5.99, 6.65, 7.64], [3.59, 0.91, 9.55], [1.19, 0.91, 9.56], [3.57, 4.77, 11.32], [1.21, 4.77, 11.32], [5.98, 8.45, 13.35], [3.58, 8.42, 13.35], [1.21, 4.77, 15.38], [3.57, 4.77, 15.38], [1.19, 0.91, 17.15], [3.58, 0.92, 17.15], [5.99, 6.65, 19.06], [3.59, 6.66, 19.09], [3.6, 2.83, 20.97], [1.2, 2.83, 20.97], [3.6, 8.56, 22.91], [6.0, 8.56, 22.91], [10.79, 8.56, 3.79], [8.4, 8.56, 3.79], [6.0, 2.83, 5.74], [8.39, 2.83, 5.74], [8.39, 6.65, 7.64], [10.79, 6.65, 7.61], [8.38, 0.92, 9.57], [6.0, 0.93, 9.57], [8.38, 4.71, 11.48], [6.0, 4.7, 11.48], [10.81, 8.36, 13.35], [8.38, 8.4, 13.35], [6.0, 4.7, 15.23], [8.38, 4.71, 15.22], [6.0, 0.93, 17.14], [8.38, 0.92, 17.13], [10.79, 6.65, 19.1], [8.39, 6.65, 19.07], [8.39, 2.83, 20.96], [6.0, 2.83, 20.96], [8.4, 8.56, 22.91], [10.8, 8.56, 22.91], [4.8, 0.73, 2.25], [2.4, 6.95, 2.28], [4.8, 3.12, 3.52], [4.8, 6.3, 3.62], [2.4, 1.31, 4.08], [2.4, 4.5, 4.22], [2.4, 6.94, 5.38], [4.8, 0.59, 5.47], [4.8, 5.08, 6.01], [4.8, 8.29, 6.06], [2.39, 1.2, 7.3], [2.39, 4.41, 7.34], [2.4, 8.89, 7.89], [4.79, 2.55, 7.97], [4.8, 4.99, 9.15], [4.78, 8.18, 9.28], [2.39, 3.19, 9.73], [2.39, 6.37, 9.82], [4.77, 2.52, 11.05], [2.42, 8.73, 11.09], [4.8, 6.92, 11.73], [2.4, 0.53, 11.78], [2.39, 5.96, 13.35], [4.5, 3.92, 13.35], [4.76, 1.13, 13.35], [2.39, 0.53, 14.93], [4.8, 6.92, 14.98], [2.42, 8.74, 15.61], [4.77, 2.52, 15.66], [2.39, 6.37, 16.89], [2.38, 3.19, 16.97], [4.79, 8.18, 17.42], [4.8, 4.99, 17.55], [4.79, 2.55, 18.73], [2.39, 8.89, 18.81], [2.4, 4.41, 19.36], [2.39, 1.2, 19.41], [4.8, 8.29, 20.64], [4.8, 5.08, 20.69], [4.8, 0.6, 21.24], [2.4, 6.94, 21.32], [2.4, 4.5, 22.48], [2.4, 1.3, 22.62], [4.8, 6.3, 23.08], [4.8, 3.12, 23.18], [2.4, 6.95, 24.43], [4.8, 0.73, 24.46], [9.6, 0.73, 2.25], [7.2, 6.95, 2.27], [9.6, 3.12, 3.52], [9.6, 6.3, 3.62], [7.2, 1.31, 4.08], [7.2, 4.5, 4.22], [7.19, 6.93, 5.4], [9.6, 0.59, 5.47], [9.59, 5.07, 6.01], [9.59, 8.28, 6.06], [7.19, 1.2, 7.31], [7.19, 4.4, 7.39], [7.19, 8.89, 7.89], [9.6, 2.55, 7.98], [9.57, 4.99, 9.15], [9.59, 8.17, 9.28], [7.19, 3.19, 9.8], [7.19, 6.31, 9.88], [9.61, 2.53, 11.05], [7.16, 8.72, 11.09], [9.59, 6.92, 11.7], [7.19, 0.73, 11.86], [7.19, 3.21, 13.36], [7.18, 6.12, 13.35], [9.89, 3.9, 13.35], [9.63, 1.14, 13.36], [7.19, 0.73, 14.84], [9.58, 6.92, 15.0], [7.15, 8.72, 15.61], [9.61, 2.53, 15.66], [7.19, 6.31, 16.83], [7.19, 3.19, 16.91], [9.59, 8.17, 17.43], [9.57, 4.99, 17.55], [9.6, 2.55, 18.73], [7.19, 8.89, 18.82], [7.19, 4.4, 19.32], [7.19, 1.2, 19.4], [9.59, 8.28, 20.65], [9.59, 5.07, 20.69], [9.6, 0.59, 21.23], [7.19, 6.93, 21.31], [7.2, 4.5, 22.48], [7.2, 1.31, 22.62], [9.6, 6.3, 23.08], [9.6, 3.12, 23.18], [7.2, 6.95, 24.43], [9.6, 0.73, 24.45]], "top_of_the_easiest_route_A": [[1.2, 1.06, 0.0], [3.6, 1.06, 0.0], [5.97, 4.74, 1.99], [3.63, 4.74, 1.99], [3.63, 4.74, 24.72], [5.97, 4.74, 24.72], [6.0, 1.06, 0.0], [8.4, 1.06, 0.0], [10.77, 4.74, 1.99], [8.43, 4.74, 1.99], [8.43, 4.74, 24.72], [10.77, 4.74, 24.72], [4.8, 6.38, 0.0], [4.8, 3.39, 0.0], [2.4, 5.23, 0.0], [2.4, 8.3, 0.0], [4.8, 8.8, 1.51], [2.4, 2.55, 1.64], [2.4, 2.55, 25.06], [4.8, 8.8, 25.19], [9.6, 6.38, 0.0], [9.6, 3.39, 0.0], [7.2, 5.23, 0.0], [7.2, 8.3, 0.0], [9.6, 8.8, 1.51], [7.2, 2.55, 1.64], [7.2, 2.55, 25.06], [9.6, 8.8, 25.19], [5.99, 8.56, 3.8], [3.6, 8.56, 3.8], [1.2, 2.83, 5.75], [3.59, 2.83, 5.75], [3.59, 6.65, 7.65], [5.98, 6.65, 7.63], [3.58, 0.92, 9.57], [1.19, 0.92, 9.57], [3.6, 4.7, 11.52], [1.22, 4.69, 11.47], [5.99, 8.39, 13.35], [3.57, 8.39, 13.35], [1.22, 4.69, 15.24], [3.6, 4.7, 15.18], [1.18, 0.92, 17.13], [3.57, 0.92, 17.14], [5.98, 6.65, 19.08], [3.59, 6.65, 19.06], [3.59, 2.83, 20.95], [1.2, 2.84, 20.96], [3.6, 8.56, 22.9], [6.0, 8.56, 22.91], [10.79, 8.56, 3.8], [8.4, 8.56, 3.8], [5.99, 2.83, 5.74], [8.39, 2.83, 5.74], [8.39, 6.66, 7.62], [10.79, 6.65, 7.65], [8.37, 0.92, 9.57], [5.98, 0.92, 9.57], [8.37, 4.75, 11.35], [6.0, 4.77, 11.34], [10.77, 8.39, 13.35], [8.37, 8.41, 13.35], [6.0, 4.77, 15.36], [8.37, 4.75, 15.36], [5.98, 0.92, 17.13], [8.37, 0.92, 17.14], [10.78, 6.65, 19.06], [8.39, 6.66, 19.08], [8.39, 2.83, 20.96], [5.99, 2.83, 20.96], [8.4, 8.56, 22.91], [10.8, 8.56, 22.91], [4.8, 0.73, 2.25], [2.4, 6.95, 2.28], [4.79, 3.12, 3.53], [4.8, 6.3, 3.63], [2.4, 1.31, 4.09], [2.4, 4.5, 4.22], [2.39, 6.93, 5.4], [4.79, 0.59, 5.48], [4.79, 5.08, 6.02], [4.79, 8.28, 6.06], [2.39, 1.2, 7.31], [2.39, 4.4, 7.39], [2.39, 8.89, 7.9], [4.79, 2.55, 7.98], [4.77, 4.99, 9.18], [4.78, 8.17, 9.3], [2.39, 3.19, 9.8], [2.39, 6.31, 9.89], [4.77, 2.53, 11.07], [2.37, 8.72, 11.1], [4.79, 6.91, 11.73], [2.37, 0.7, 11.85], [2.58, 3.19, 13.36], [2.38, 6.09, 13.35], [4.75, 1.08, 13.36], [2.37, 0.69, 14.85], [4.78, 6.91, 14.98], [2.37, 8.72, 15.61], [4.77, 2.53, 15.63], [2.39, 6.31, 16.81], [2.39, 3.19, 16.9], [4.78, 8.18, 17.41], [4.77, 4.98, 17.53], [4.79, 2.55, 18.72], [2.38, 8.89, 18.81], [2.39, 4.4, 19.31], [2.39, 1.2, 19.39], [4.79, 8.28, 20.64], [4.78, 5.08, 20.68], [4.8, 0.59, 21.23], [2.39, 6.93, 21.3], [2.4, 4.5, 22.48], [2.4, 1.31, 22.62], [4.8, 6.3, 23.08], [4.8, 3.12, 23.18], [2.4, 6.95, 24.43], [4.8, 0.73, 24.45], [9.6, 0.73, 2.25], [7.2, 6.95, 2.28], [9.6, 3.12, 3.52], [9.6, 6.3, 3.62], [7.2, 1.31, 4.08], [7.2, 4.5, 4.22], [7.19, 6.94, 5.39], [9.6, 0.6, 5.47], [9.6, 5.08, 6.02], [9.59, 8.29, 6.07], [7.19, 1.2, 7.31], [7.19, 4.41, 7.35], [7.18, 8.89, 7.9], [9.58, 2.55, 7.98], [9.6, 4.99, 9.16], [9.58, 8.17, 9.3], [7.18, 3.19, 9.74], [7.19, 6.36, 9.84], [9.57, 2.52, 11.05], [7.18, 8.74, 11.1], [9.59, 6.9, 11.73], [7.17, 0.64, 11.84], [5.86, 3.48, 13.36], [7.19, 6.02, 13.35], [9.4, 3.92, 13.35], [9.56, 1.14, 13.35], [7.16, 0.64, 14.87], [9.59, 6.9, 14.98], [7.18, 8.75, 15.6], [9.57, 2.52, 15.66], [7.19, 6.36, 16.87], [7.18, 3.19, 16.97], [9.58, 8.17, 17.41], [9.6, 4.99, 17.54], [9.58, 2.55, 18.72], [7.18, 8.89, 18.81], [7.19, 4.41, 19.35], [7.18, 1.2, 19.4], [9.59, 8.29, 20.64], [9.59, 5.08, 20.69], [9.6, 0.6, 21.23], [7.19, 6.94, 21.32], [7.2, 4.5, 22.48], [7.19, 1.31, 22.62], [9.6, 6.3, 23.08], [9.6, 3.12, 23.18], [7.2, 6.95, 24.43], [9.6, 0.73, 24.46]]}, "run_times": ["search for forms and paths on the learned potential PET-MAD (167 atoms): 5,562 s on 16 vCPUs (AMD EPYC).", "r²SCAN relaxations of forms, paths and saddles in the DFT code, 29 runs (95 to 167 atoms): 103 to 2,713 s each on 8 vCPUs (AMD EPYC, Intel Xeon).", "search for forms and paths on the learned potential PET-MAD, 8 runs (95 to 167 atoms): 3 to 1,083 s each on 8 vCPUs (AMD EPYC, Intel Xeon).", "r²SCAN single point, with a search for lower electronic states, in the DFT code, 17 runs (167 to 168 atoms): 28 to 38 s each on one H100.", "PBEsol stresses of the perfect crystal, for its lattice, in the DFT code (6 atoms): 51 s on 16 vCPUs (AMD EPYC).", "PBEsol single point, with a search for lower electronic states, in the DFT code, 6 runs (167 to 168 atoms): 17 to 22 s each on one H100.", "RPBE stresses of the perfect crystal, for its lattice, in the DFT code (6 atoms): 49 s on 16 vCPUs (AMD EPYC).", "RPBE single point, with a search for lower electronic states, in the DFT code, 6 runs (167 to 168 atoms): 18 to 25 s each on one H100.", "r²SCAN single point, with a search for lower electronic states, in the DFT code, 10 runs (95 to 96 atoms): 247 to 417 s each on 8 vCPUs (AMD EPYC).", "PBEsol single point, with a search for lower electronic states, in the DFT code, 4 runs (95 to 96 atoms): 120 to 219 s each on 8 vCPUs (AMD EPYC).", "RPBE single point, with a search for lower electronic states, in the DFT code, 4 runs (95 to 96 atoms): 129 to 164 s each on 8 vCPUs (AMD EPYC)."]}